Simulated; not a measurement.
{"material": "amorphous Si₄₁Al₃₁Sc₂₈ oxide", "family": "silicate, aluminate and oxynitride glasses", "design": {"Al": 31, "Mg": 0, "Sr": 0, "La": 0, "Y": 0, "Sc": 28, "Ta": 0, "Ti": 0, "nitrogen": 0}, "nominal_atomic_percent": {"Si": 15.16, "Al": 11.46, "Sc": 10.35, "O": 63.03}, "method": "One small cell of this glass, which a learned potential quenched from the melt. r²SCAN in the DFT code relaxed the atoms without spin, in a cell whose volume the potential had set, and HSE06 was run on the result. A gap lies between a cell's highest filled and lowest empty levels at Γ, so tail and defect states count. The formation energy is from the elements' crystals and O₂ and N₂ molecules, with no correction. The quench is many orders of magnitude faster than any real melt's, and the glass has no hydrogen or pores, so a deposited film may be denser or lighter. This composition may crystallise or unmix when it is really melted.", "check_against_measurements": "None of these values has been checked against measurements.", "atoms_in_the_cell": {"Al": 10, "O": 51, "Sc": 8, "Si": 12}, "shows_crystalline_order": false, "formation_energy_ev_per_atom": -3.171, "r2scan_gap_ev": 3.875, "hse06_gap_ev": 5.259, "relaxation": {"converged": true, "steps": 6, "energy_change_ev": -0.094, "largest_force_left_ev_per_angstrom": 0.032}, "structure_from_the_learned_potential": {"cubic_cell_side_angstrom": 10.169, "positions_angstrom": {"Al": [[9.204, 4.124, 7.456], [8.0, 7.131, 3.35], [6.358, 3.12, 2.108], [2.555, 0.136, 8.971], [3.408, 2.514, 0.352], [0.109, 5.431, 4.547], [7.001, 8.096, 9.105], [9.059, 1.581, 2.122], [0.452, 3.414, 0.182], [1.513, 3.149, 2.992]], "O": [[4.472, 2.173, 5.961], [6.373, 2.934, 3.874], [6.777, 4.591, 1.36], [4.166, 3.855, 9.683], [9.362, 7.7, 2.461], [0.768, 10.055, 8.805], [6.235, 0.852, 7.394], [3.658, 0.099, 7.57], [8.441, 0.518, 6.054], [4.024, 4.524, 4.766], [3.661, 7.53, 2.881], [9.761, 4.887, 0.563], [7.31, 1.683, 1.702], [0.41, 3.538, 8.475], [2.744, 2.358, 4.129], [6.037, 9.062, 10.125], [4.644, 5.697, 7.774], [3.606, 0.66, 0.283], [1.66, 7.622, 7.44], [2.354, 2.025, 8.878], [8.729, 5.497, 8.351], [6.362, 7.663, 7.475], [1.047, 9.341, 5.386], [7.213, 8.195, 4.515], [4.857, 9.97, 2.584], [8.626, 5.584, 3.869], [5.117, 6.277, 0.122], [9.186, 9.61, 0.627], [8.445, 8.882, 8.457], [0.254, 7.159, 9.649], [1.433, 4.791, 3.551], [6.485, 6.999, 2.39], [2.437, 3.648, 6.699], [9.288, 0.073, 3.079], [4.572, 7.127, 5.469], [10.127, 2.391, 3.413], [9.82, 2.011, 0.667], [2.641, 8.541, 9.7], [7.707, 6.754, 0.059], [7.87, 3.0, 6.953], [9.443, 7.558, 6.177], [1.965, 3.166, 1.242], [2.6, 5.972, 9.37], [6.603, 5.494, 5.99], [0.759, 1.737, 6.573], [5.031, 10.08, 5.187], [8.536, 1.175, 8.687], [1.344, 9.292, 2.006], [1.31, 6.699, 5.056], [9.652, 4.406, 5.818], [4.75, 2.418, 1.75]], "Sc": [[3.076, 6.153, 4.182], [3.178, 8.969, 1.515], [7.896, 8.657, 6.332], [5.712, 0.515, 0.873], [7.575, 4.177, 5.032], [0.061, 0.812, 4.963], [4.775, 1.507, 3.776], [5.267, 8.367, 3.929]], "Si": [[9.403, 10.034, 9.227], [9.235, 6.038, 9.764], [9.923, 9.127, 2.031], [1.527, 2.648, 7.624], [7.778, 1.405, 7.272], [0.838, 7.91, 6.065], [1.764, 7.331, 9.026], [5.513, 6.465, 6.645], [3.347, 3.261, 5.433], [6.447, 6.111, 1.039], [4.13, 5.392, 9.278], [4.79, 0.666, 6.623]]}}, "structure_relaxed_by_dft": {"cubic_cell_side_angstrom": 10.169, "positions_angstrom": {"Al": [[9.226, 4.125, 7.451], [7.987, 7.12, 3.333], [6.375, 3.108, 2.102], [2.555, 0.131, 8.966], [3.405, 2.51, 0.384], [0.099, 5.452, 4.533], [6.988, 8.089, 9.113], [9.075, 1.576, 2.128], [0.454, 3.406, 0.197], [1.494, 3.166, 3.009]], "O": [[4.477, 2.188, 5.929], [6.389, 2.946, 3.87], [6.787, 4.569, 1.336], [4.161, 3.85, 9.693], [9.365, 7.684, 2.463], [0.759, 10.034, 8.786], [6.23, 0.891, 7.404], [3.668, 0.111, 7.558], [8.421, 0.481, 6.068], [3.996, 4.565, 4.791], [3.673, 7.542, 2.89], [9.762, 4.88, 0.577], [7.319, 1.666, 1.705], [0.411, 3.538, 8.492], [2.753, 2.391, 4.122], [6.052, 9.075, 10.141], [4.621, 5.657, 7.749], [3.618, 0.658, 0.281], [1.665, 7.608, 7.432], [2.336, 2.006, 8.889], [8.756, 5.498, 8.342], [6.338, 7.64, 7.485], [1.08, 9.371, 5.398], [7.201, 8.184, 4.499], [4.844, 9.976, 2.596], [8.606, 5.568, 3.861], [5.149, 6.266, 0.082], [9.179, 9.582, 0.61], [8.424, 8.866, 8.442], [0.269, 7.154, 9.648], [1.436, 4.808, 3.568], [6.478, 6.976, 2.369], [2.432, 3.636, 6.723], [9.327, 0.066, 3.068], [4.553, 7.154, 5.477], [10.109, 2.404, 3.426], [9.852, 1.992, 0.683], [2.657, 8.539, 9.688], [7.727, 6.747, 0.056], [7.906, 2.989, 6.946], [9.434, 7.6, 6.176], [1.967, 3.177, 1.264], [2.61, 5.975, 9.375], [6.576, 5.502, 5.961], [0.731, 1.76, 6.572], [5.071, 10.103, 5.192], [8.537, 1.158, 8.691], [1.345, 9.251, 1.976], [1.276, 6.742, 5.033], [9.644, 4.443, 5.813], [4.767, 2.409, 1.757]], "Sc": [[3.04, 6.182, 4.2], [3.17, 8.951, 1.511], [7.867, 8.632, 6.335], [5.714, 0.513, 0.894], [7.591, 4.191, 5.05], [0.045, 0.806, 4.993], [4.791, 1.537, 3.785], [5.261, 8.386, 3.934]], "Si": [[9.396, 10.003, 9.213], [9.254, 6.029, 9.764], [9.908, 9.113, 2.013], [1.514, 2.634, 7.639], [7.788, 1.4, 7.279], [0.833, 7.94, 6.07], [1.771, 7.335, 9.021], [5.484, 6.46, 6.643], [3.341, 3.284, 5.443], [6.464, 6.087, 1.019], [4.131, 5.38, 9.267], [4.797, 0.69, 6.622]]}}, "run_times": ["a learned potential's quench at 7 K/ps in LAMMPS, 4 melts to a run, 4 runs (403 atoms): 3,673 to 4,189 s each on 4 vCPUs (AMD EPYC).", "a learned potential's quench of 6 small cells in LAMMPS (81 atoms): 199 s on 4 vCPUs (AMD EPYC).", "r²SCAN relaxation, 6 runs (79 to 81 atoms): 26 to 63 s each on 16 vCPUs (AMD EPYC, Intel Xeon).", "r²SCAN single point, 6 runs (79 to 81 atoms): 8 to 11 s each on 16 vCPUs (Intel Xeon).", "HSE06 single point, 6 runs (79 to 81 atoms): 17 to 29 s each on 16 vCPUs (Intel Xeon)."]}